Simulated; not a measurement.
{"material": "R3m BaTiO₃(11-20) on I4₁/a BaAu₂O₄(110)", "family": "junctions of semiconductors and insulators", "design": {"substrate": "BaAu2O4", "film": "BaTiO3 R3m", "fit": 1}, "method": "One abrupt interface between two stoichiometric slabs in vacuum, at 0 K, with the film strained to the substrate. Indices are on the axes of each space group's standard setting. Each crystal was relaxed beforehand in r²SCAN+rVV10 in VASP. The learned potential PET-MAD ranked its faces and endings, and with D3 chose the arrangement, and but for magnetic metals and some other magnets set the film's thinning and inner displacements and each slab's far face, which DFT holds as they are. r²SCAN+rVV10 in our DFT code (PAW, 480 eV, dipole correction) relaxed up to 6 Å on each side of the interface, and the same atoms of each slab alone, for up to three pairs of endings. The values are those of the pair with the highest work of separation less the cost of its two cuts, which is the potential's less what the bare slabs gain in DFT. Band edges are those of the unstrained bulk crystals in HSE06, plus any spin–orbit shift from r²SCAN in VASP, lined up by the atoms' potentials in each slab's middle, and followed to the interface along any field there.", "check_against_measurements": {"summary": "The valence offsets were compared with published measurements on 103 pairs, whatever face was measured, and the conduction offsets on 40, many of them derived from measured gaps. They were 0.91 and 0.93 eV off (root mean square). Half of the valence offsets were within 0.38 eV, but 19 missed by over 1 eV, and the worst by 3.9 eV. Sorted afterwards, those with a face that is said to be made neutral by a partly filled plane, or with a warning of a field, did no better than predicting no change, and those with a gap of over 6 eV were about 1.2 eV off. The work and the dipole are unchecked. About a fifth of the library was added after this comparison: most of its magnets, ordered alloys and semimetals, every crystal of over 24 atoms, and those with Pr, Nd or a noble gas.", "properties": {"valence offset": {"bar": "missed, with a mean error in a change of 0.92 eV, against a bar of 0.35 and 1.76 for predicting no change", "least_change_taken_as_resolved": "0.95 eV"}, "conduction offset": {"bar": "missed, with a mean error in a change of 0.70 eV, against a bar of 0.35 and 1.42 for predicting no change", "least_change_taken_as_resolved": "0.95 eV"}}}, "known_limit": "Our DFT code often warns that a k-mesh, which is shifted off Γ, lacks the crystal's symmetry. For 107 bulk crystals with that warning, the HSE06 gaps were within 0.1 eV of VASP's. Its effect on the slabs is untested.", "warnings": ["Nothing tests how far the two crystals would react in time, or whether this interface could be grown. Other faces, endings or oxygen contents can give very different values."], "caution": "Some of these results are doubtful; see the notes after them.", "substrate": {"formula": "BaAu2O4", "space_group": "I4_1/a", "lattice_lengths_A": [6.426, 6.426, 10.284], "face": "(110)", "cells_in_the_ending": 1, "outer_planes_before_relaxing": "Au, O₂ at 0.7 Å, Ba at 1.1 Å, O₂ at 1.6 Å (the cut goes through a plane of Au₂, and leaves it partly filled, with Au)", "on_the_relaxed_bare_face": "each element's outermost atom lies at a depth of 0.0 Å for O, 0.6 Å for Au and 1.4 Å for Ba", "hse06_gap_eV": 3.01, "r2scan_rvv10_gap_without_spin_orbit_coupling_eV": 1.83, "spin_orbit_coupling_included": true, "bare_ionisation_energy_eV": 6.73, "bare_electron_affinity_eV": 3.73}, "film": {"formula": "BaTiO3", "space_group": "R3m", "lattice_lengths_A": [5.654, 5.654, 6.944], "face": "(11-20)", "cells_in_the_ending": 1, "outer_planes_before_relaxing": "O, BaTiO at 1.4 Å, O₂ at 2.8 Å (the cut goes through a plane of O₂, and leaves it partly filled, with O)", "on_the_relaxed_bare_face": "each element's outermost atom lies at a depth of 0.0 Å for O, 1.1 Å for Ba and 1.2 Å for Ti", "note": "The lattice lengths are the unstrained crystal's, and the bare levels the strained film's.", "hse06_gap_eV": 3.67, "r2scan_rvv10_gap_without_spin_orbit_coupling_eV": 2.6, "spin_orbit_coupling_included": true, "bare_ionisation_energy_eV": 7.02, "bare_electron_affinity_eV": 3.35}, "fit": "4 cells of BaTiO₃(11-20) on 2 of BaAu₂O₄(110), with [2-201] along [1-11], in 93.5 Å² and 252 atoms; the film is strained by +4.9% and −1.7% in the plane and +0.1% along its normal", "values": {"valence_offset_eV": -0.06, "conduction_offset_eV": 0.61, "work_of_separation_J_per_m2": 1.29, "shortest_distance_across_A": 1.97, "interface_dipole_eV": 0.24, "alignment": "between types I and II, as the two valence edges are nearly level"}, "standard_errors": {}, "definitions": {"valence_offset_eV": "The film's valence edge less the substrate's.", "conduction_offset_eV": "The film's conduction edge less the substrate's.", "work_of_separation_J_per_m2": "The energy to part the interface into two relaxed slabs, with the film still strained.", "shortest_distance_across_A": "The shortest distance between an atom of the substrate and one of the film.", "interface_dipole_eV": "How far joining raises the film's levels against the substrate's, from where a common vacuum level puts them."}, "search": ["the learned potential PET-MAD, with D3's dispersion, relaxed 32 placings, and has a work of separation of 1.54 J/m² for this one", "BaAu₂O₄ ends, before relaxing and in one cell of its face, in Au, O₂ at 0.7 Å, Ba at 1.1 Å, O₂ at 1.6 Å (the cut goes through a plane of Au₂, and leaves it partly filled, with Au)", "BaTiO₃ ends, before relaxing and in one cell of its face, in O, BaTiO at 1.4 Å, O₂ at 2.8 Å (the cut goes through a plane of O₂, and leaves it partly filled, with O)"], "other_endings": [], "bonding": "shortest distance across 1.97 Å (O–Au, the film's atom first); contacts within 1.17 times their covalent radii and 0.7 Å of both atoms' shortest: O–Au 2.1 per nm² at 1.97–2.02 Å, Ti–O 2.1 per nm² at 2.02–2.08 Å, O–Ba 2.1 per nm² at 2.67–2.90 Å, Ba–O 2.1 per nm² at 2.84–2.99 Å, Ba–Au 1.1 per nm² at 3.04 Å", "structure": {"cell_A": [[6.862, 0.0, 0.0], [-1.689, 13.619, 0.0], [0.0, 0.0, 51.84]], "symbols": "Au O O Ba O O Au Au O O Ba O O Au Au O O Ba O O Au Au O O Ba O O Au Au O O Ba O O Au Au O O Ba O O Au Au O O Ba O O Au Au O O Ba O O Au Au O O Ba O O Au Au O O Ba O O Au Au O O Ba O O Au Au O O Ba O O Au Au O O Ba O O Au Au O O Ba O O Au Au O O Ba O O Au Au O O Ba O O Au O Ba Ti O O O Ba Ti O O O Ba Ti O O O Ba Ti O O O Ba Ti O O O Ba Ti O O O Ba Ti O O O Ba Ti O O O Ba Ti O O O Ba Ti O O O Ba Ti O O O Ba Ti O O O Ba Ti O O O Ba Ti O O O Ba Ti O O O Ba Ti O O O Ba Ti O O O Ba Ti O O O Ba Ti O O O Ba Ti O O O Ba Ti O O O Ba Ti O O O Ba Ti O O O Ba Ti O O O Ba Ti O O O Ba Ti O O O Ba Ti O O O Ba Ti O O", "substrate_atoms": 112, "positions_from_the_learned_potential_A": [[3.12, 5.54, 6.75], [4.77, 0.61, 6.86], [3.66, 3.67, 6.98], [6.11, 3.21, 7.38], [5.95, 5.92, 8.03], [1.51, 4.97, 7.86], [3.46, 13.6, 8.76], [-0.03, 13.52, 8.61], [0.83, 1.65, 9.16], [3.37, 0.7, 9.38], [2.93, 3.36, 9.63], [5.73, 3.3, 10.1], [4.4, 5.72, 10.47], [6.64, 1.68, 10.88], [6.22, 5.07, 10.93], [1.19, 4.46, 11.46], [0.71, 0.07, 11.65], [3.43, 0.0, 12.03], [3.01, 2.68, 12.41], [5.55, 1.67, 12.57], [1.29, 3.4, 13.16], [4.72, 3.4, 13.16], [3.9, 5.14, 13.75], [-0.42, 4.13, 13.91], [0.0, 0.0, 14.3], [1.86, 6.72, 14.68], [1.4, 2.31, 14.84], [2.8, 5.11, 15.43], [3.22, 1.7, 15.43], [5.04, 1.1, 16.02], [3.73, 3.5, 16.18], [-0.42, 3.4, 16.57], [6.02, 6.08, 16.96], [1.7, 5.08, 17.12], [5.15, -0.0, 17.71], [1.72, 0.0, 17.71], [0.89, 1.73, 18.3], [3.43, 0.73, 18.46], [3.03, 3.42, 18.82], [5.77, 3.36, 19.2], [4.43, 5.74, 19.39], [6.62, 1.7, 19.97], [-0.59, 5.17, 19.96], [1.25, 4.66, 20.49], [0.62, 0.07, 20.76], [3.31, 0.03, 21.17], [3.01, 2.74, 21.38], [5.45, 1.66, 21.59], [1.26, 3.42, 22.05], [4.71, 3.47, 22.17], [3.94, 5.18, 22.79], [-0.42, 4.15, 22.85], [4.76, 13.47, 23.38], [3.85, 6.97, 25.53], [1.28, 1.91, 23.27], [1.33, 2.25, 25.18], [2.27, 12.35, 6.75], [3.92, 7.42, 6.86], [2.82, 10.48, 6.98], [5.27, 10.02, 7.38], [5.1, 12.73, 8.03], [0.67, 11.78, 7.86], [4.3, 6.79, 8.76], [0.81, 6.71, 8.61], [-0.01, 8.46, 9.16], [2.52, 7.51, 9.38], [2.08, 10.17, 9.63], [4.88, 10.11, 10.1], [3.56, 12.53, 10.47], [5.8, 8.49, 10.88], [5.38, 11.88, 10.93], [0.35, 11.27, 11.46], [-0.13, 6.88, 11.65], [2.59, 6.81, 12.03], [2.16, 9.49, 12.41], [4.71, 8.48, 12.57], [0.45, 10.21, 13.16], [3.88, 10.21, 13.16], [3.05, 11.95, 13.75], [-1.26, 10.94, 13.91], [-0.84, 6.81, 14.3], [1.02, 13.53, 14.68], [0.56, 9.12, 14.84], [1.95, 11.92, 15.43], [2.38, 8.51, 15.43], [4.2, 7.91, 16.02], [2.89, 10.31, 16.18], [-1.27, 10.21, 16.57], [5.17, 12.89, 16.96], [0.85, 11.89, 17.12], [4.3, 6.81, 17.71], [0.87, 6.81, 17.71], [0.04, 8.54, 18.3], [2.59, 7.54, 18.46], [2.17, 10.22, 18.83], [4.89, 10.1, 19.23], [3.54, 12.53, 19.38], [-1.0, 8.52, 20.03], [5.35, 11.91, 19.97], [0.33, 11.32, 20.5], [-0.08, 6.92, 20.79], [2.72, 6.8, 21.18], [2.34, 9.53, 21.41], [4.88, 8.49, 21.77], [0.64, 10.25, 22.17], [4.01, 10.26, 22.24], [3.01, 11.94, 22.56], [-1.08, 10.95, 23.02], [5.94, 6.66, 23.59], [1.53, 0.28, 25.46], [1.01, 9.18, 23.8], [2.65, 8.15, 24.36], [3.69, 1.47, 45.09], [3.77, 4.03, 44.02], [2.63, 0.86, 43.86], [1.28, 2.22, 43.93], [3.59, 1.43, 42.43], [-0.52, 13.27, 42.58], [1.38, 2.39, 41.08], [-1.54, 12.71, 41.14], [3.73, 3.96, 41.13], [-0.47, 13.33, 39.72], [3.58, 1.41, 39.68], [3.76, 4.09, 38.28], [2.51, 0.78, 38.28], [1.38, 2.25, 38.28], [3.58, 1.41, 36.89], [-0.47, 13.33, 36.85], [1.4, 2.39, 35.45], [-1.54, 12.7, 35.45], [3.74, 3.95, 35.45], [-0.47, 13.33, 34.06], [3.58, 1.41, 34.02], [3.76, 4.09, 32.62], [2.51, 0.78, 32.62], [1.38, 2.25, 32.62], [3.61, 1.45, 31.27], [-0.4, 13.36, 31.27], [1.45, 2.35, 29.8], [-1.42, 12.7, 29.81], [3.74, 3.94, 29.74], [-0.36, 13.3, 28.51], [3.74, 1.37, 28.48], [3.75, 4.3, 26.53], [2.95, 0.67, 26.84], [1.55, 2.33, 27.14], [4.08, 1.52, 25.83], [1.55, 4.87, 45.09], [1.64, 7.44, 44.02], [0.49, 4.26, 43.86], [6.01, 5.63, 43.93], [1.45, 4.83, 42.43], [5.89, 3.06, 42.58], [6.11, 5.8, 41.08], [4.87, 2.49, 41.14], [1.6, 7.36, 41.13], [5.94, 3.11, 39.72], [1.44, 4.82, 39.68], [1.63, 7.5, 38.28], [0.37, 4.18, 38.28], [6.1, 5.66, 38.28], [1.44, 4.81, 36.89], [5.94, 3.12, 36.85], [6.12, 5.79, 35.45], [4.87, 2.48, 35.45], [1.6, 7.36, 35.45], [5.94, 3.11, 34.06], [1.44, 4.82, 34.02], [1.63, 7.5, 32.62], [0.37, 4.18, 32.62], [6.1, 5.66, 32.62], [1.45, 4.78, 31.25], [5.96, 3.14, 31.12], [6.13, 5.87, 29.82], [4.84, 2.48, 29.73], [1.62, 7.33, 29.81], [5.97, 3.18, 28.21], [1.53, 4.95, 28.29], [1.55, 7.55, 27.13], [0.32, 4.26, 27.15], [6.1, 5.69, 26.91], [1.1, 4.23, 25.43], [-0.59, 8.28, 45.09], [-0.5, 10.84, 44.02], [5.21, 7.67, 43.86], [3.87, 9.03, 43.93], [-0.69, 8.24, 42.43], [3.75, 6.46, 42.58], [3.97, 9.2, 41.08], [2.73, 5.9, 41.14], [-0.54, 10.77, 41.13], [3.81, 6.52, 39.72], [-0.7, 8.22, 39.68], [-0.51, 10.9, 38.28], [5.09, 7.59, 38.28], [3.96, 9.06, 38.28], [-0.69, 8.22, 36.89], [3.8, 6.52, 36.85], [3.99, 9.2, 35.45], [2.73, 5.89, 35.45], [-0.54, 10.76, 35.45], [3.81, 6.52, 34.06], [-0.7, 8.22, 34.02], [-0.51, 10.9, 32.62], [5.09, 7.59, 32.62], [3.96, 9.06, 32.62], [-0.71, 8.2, 31.28], [3.83, 6.5, 31.2], [3.97, 9.24, 29.83], [2.79, 5.91, 29.77], [-0.58, 10.82, 29.91], [3.82, 6.52, 28.4], [-0.72, 8.26, 28.5], [-0.09, 10.89, 25.61], [5.03, 7.78, 26.9], [3.88, 9.27, 27.06], [-0.59, 8.3, 25.8], [4.14, 11.68, 45.09], [5.91, 0.63, 44.02], [3.08, 11.07, 43.86], [1.73, 12.44, 43.93], [4.04, 11.64, 42.43], [1.61, 9.86, 42.58], [1.83, 12.61, 41.08], [0.59, 9.3, 41.14], [5.87, 0.55, 41.13], [1.67, 9.92, 39.72], [4.03, 11.63, 39.68], [5.9, 0.69, 38.28], [2.96, 10.99, 38.28], [1.82, 12.46, 38.28], [4.03, 11.62, 36.89], [1.67, 9.93, 36.85], [1.85, 12.6, 35.45], [0.59, 9.29, 35.45], [5.88, 0.55, 35.45], [1.67, 9.92, 34.06], [4.03, 11.63, 34.02], [5.9, 0.69, 32.62], [2.96, 10.99, 32.62], [1.82, 12.46, 32.62], [4.04, 11.63, 31.3], [1.67, 9.93, 31.17], [1.89, 12.6, 29.81], [0.51, 9.39, 29.69], [5.98, 0.61, 29.82], [1.58, 9.96, 28.34], [4.1, 11.76, 28.51], [6.18, 0.61, 27.1], [3.34, 11.12, 27.03], [1.93, 12.5, 26.9], [4.36, 11.8, 25.79]], "relaxed_positions_A": [[3.12, 5.54, 6.75], [4.77, 0.61, 6.86], [3.66, 3.67, 6.98], [6.11, 3.21, 7.38], [5.95, 5.92, 8.03], [1.51, 4.97, 7.86], [3.46, 13.6, 8.76], [-0.03, 13.52, 8.61], [0.83, 1.65, 9.16], [3.37, 0.7, 9.38], [2.93, 3.36, 9.63], [5.73, 3.3, 10.1], [4.4, 5.72, 10.47], [6.64, 1.68, 10.88], [6.22, 5.07, 10.93], [1.19, 4.46, 11.46], [0.71, 0.07, 11.65], [3.43, 0.0, 12.03], [3.01, 2.68, 12.41], [5.55, 1.67, 12.57], [1.29, 3.4, 13.16], [4.72, 3.4, 13.16], [3.9, 5.14, 13.75], [-0.42, 4.13, 13.91], [0.0, 0.0, 14.3], [1.86, 6.72, 14.68], [1.4, 2.31, 14.84], [2.8, 5.11, 15.43], [3.22, 1.7, 15.43], [5.04, 1.1, 16.02], [3.73, 3.5, 16.18], [-0.42, 3.4, 16.57], [6.02, 6.08, 16.96], [1.7, 5.08, 17.12], [5.15, 0.0, 17.71], [1.72, 0.0, 17.71], [0.89, 1.73, 18.3], [3.43, 0.73, 18.46], [3.04, 3.44, 18.79], [5.77, 3.36, 19.21], [4.43, 5.74, 19.39], [6.62, 1.69, 19.96], [-0.59, 5.17, 19.95], [1.26, 4.66, 20.51], [0.64, 0.06, 20.74], [3.33, 0.02, 21.13], [3.02, 2.74, 21.35], [5.46, 1.65, 21.58], [1.27, 3.37, 22.03], [4.71, 3.43, 22.14], [3.94, 5.12, 22.69], [-0.41, 4.07, 22.81], [4.82, 13.42, 23.4], [3.85, 6.98, 25.37], [1.32, 1.86, 23.25], [1.3, 2.23, 25.16], [2.27, 12.35, 6.75], [3.92, 7.42, 6.86], [2.82, 10.48, 6.98], [5.27, 10.02, 7.38], [5.1, 12.73, 8.03], [0.67, 11.78, 7.86], [4.3, 6.79, 8.76], [0.81, 6.71, 8.61], [-0.01, 8.46, 9.16], [2.52, 7.51, 9.38], [2.08, 10.17, 9.63], [4.88, 10.11, 10.1], [3.56, 12.53, 10.47], [5.8, 8.49, 10.88], [5.38, 11.88, 10.93], [0.35, 11.27, 11.46], [-0.13, 6.88, 11.65], [2.59, 6.81, 12.03], [2.16, 9.49, 12.41], [4.71, 8.48, 12.57], [0.45, 10.21, 13.16], [3.88, 10.21, 13.16], [3.05, 11.95, 13.75], [-1.26, 10.94, 13.91], [-0.84, 6.81, 14.3], [1.02, 13.53, 14.68], [0.56, 9.12, 14.84], [1.95, 11.92, 15.43], [2.38, 8.51, 15.43], [4.2, 7.91, 16.02], [2.89, 10.31, 16.18], [-1.27, 10.21, 16.57], [5.17, 12.89, 16.96], [0.85, 11.89, 17.12], [4.3, 6.81, 17.71], [0.87, 6.81, 17.71], [0.04, 8.54, 18.3], [2.59, 7.54, 18.46], [2.18, 10.22, 18.82], [4.89, 10.09, 19.23], [3.55, 12.52, 19.37], [-1.0, 8.51, 20.02], [5.36, 11.9, 19.96], [0.32, 11.29, 20.51], [-0.08, 6.92, 20.79], [2.69, 6.83, 21.15], [2.34, 9.54, 21.42], [4.87, 8.49, 21.77], [0.65, 10.28, 22.21], [4.03, 10.25, 22.23], [3.05, 11.92, 22.52], [-1.09, 10.93, 23.04], [5.92, 6.61, 23.64], [1.44, 0.23, 25.47], [1.12, 9.39, 23.9], [2.64, 8.22, 24.36], [3.69, 1.49, 45.05], [3.78, 4.05, 43.99], [2.64, 0.88, 43.83], [1.29, 2.24, 43.9], [3.6, 1.45, 42.4], [-0.52, 13.29, 42.55], [1.39, 2.41, 41.04], [-1.54, 12.72, 41.1], [3.74, 3.98, 41.1], [-0.46, 13.34, 39.69], [3.59, 1.43, 39.64], [3.77, 4.11, 38.25], [2.51, 0.8, 38.25], [1.38, 2.27, 38.25], [3.59, 1.43, 36.86], [-0.46, 13.35, 36.81], [1.41, 2.41, 35.42], [-1.54, 12.71, 35.42], [3.75, 3.97, 35.42], [-0.46, 13.34, 34.03], [3.59, 1.43, 33.98], [3.77, 4.11, 32.59], [2.51, 0.8, 32.59], [1.38, 2.27, 32.59], [3.62, 1.47, 31.2], [-0.4, 13.37, 31.2], [1.4, 2.35, 29.78], [-1.44, 12.69, 29.77], [3.71, 3.94, 29.68], [-0.39, 13.28, 28.44], [3.69, 1.37, 28.44], [3.69, 4.16, 26.74], [2.86, 0.61, 26.84], [1.48, 2.33, 27.12], [3.97, 1.46, 25.79], [1.56, 4.89, 45.05], [1.64, 7.46, 43.99], [0.5, 4.28, 43.83], [6.01, 5.64, 43.9], [1.46, 4.85, 42.4], [5.9, 3.07, 42.55], [6.12, 5.82, 41.04], [4.88, 2.51, 41.1], [1.6, 7.38, 41.1], [5.95, 3.13, 39.69], [1.45, 4.83, 39.64], [1.63, 7.51, 38.25], [0.38, 4.2, 38.25], [6.11, 5.67, 38.25], [1.45, 4.83, 36.86], [5.95, 3.13, 36.81], [6.13, 5.81, 35.42], [4.88, 2.5, 35.42], [1.61, 7.37, 35.42], [5.95, 3.13, 34.03], [1.45, 4.83, 33.98], [1.63, 7.51, 32.59], [0.38, 4.2, 32.59], [6.11, 5.67, 32.59], [1.45, 4.8, 31.19], [5.94, 3.15, 31.07], [6.1, 5.85, 29.8], [4.79, 2.44, 29.74], [1.6, 7.35, 29.77], [5.92, 3.18, 28.15], [1.46, 4.95, 28.25], [1.56, 7.49, 27.1], [0.26, 4.24, 27.11], [6.04, 5.68, 26.82], [1.08, 4.22, 25.39], [-0.58, 8.3, 45.05], [-0.49, 10.86, 43.99], [5.22, 7.68, 43.83], [3.88, 9.05, 43.9], [-0.68, 8.26, 42.4], [3.76, 6.48, 42.55], [3.98, 9.22, 41.04], [2.74, 5.91, 41.1], [-0.53, 10.79, 41.1], [3.81, 6.53, 39.69], [-0.69, 8.24, 39.64], [-0.5, 10.92, 38.25], [5.1, 7.61, 38.25], [3.97, 9.08, 38.25], [-0.69, 8.24, 36.86], [3.81, 6.54, 36.81], [4.0, 9.22, 35.42], [2.74, 5.9, 35.42], [-0.53, 10.78, 35.42], [3.81, 6.53, 34.03], [-0.69, 8.24, 33.98], [-0.5, 10.92, 32.59], [5.1, 7.61, 32.59], [3.97, 9.08, 32.59], [-0.7, 8.21, 31.22], [3.82, 6.51, 31.15], [3.98, 9.24, 29.79], [2.75, 5.9, 29.77], [-0.57, 10.81, 29.84], [3.79, 6.49, 28.35], [-0.74, 8.22, 28.41], [-0.25, 10.86, 25.91], [5.05, 7.72, 26.89], [3.92, 9.25, 27.01], [-0.59, 8.23, 25.73], [4.14, 11.7, 45.05], [5.92, 0.65, 43.99], [3.08, 11.09, 43.83], [1.74, 12.45, 43.9], [4.04, 11.66, 42.4], [1.62, 9.88, 42.55], [1.84, 12.62, 41.04], [0.6, 9.32, 41.1], [5.88, 0.57, 41.1], [1.68, 9.94, 39.69], [4.04, 11.64, 39.64], [5.91, 0.7, 38.25], [2.96, 11.01, 38.25], [1.83, 12.48, 38.25], [4.04, 11.64, 36.86], [1.67, 9.94, 36.81], [1.86, 12.62, 35.42], [0.6, 9.31, 35.42], [5.88, 0.56, 35.42], [1.68, 9.94, 34.03], [4.04, 11.64, 33.98], [5.91, 0.7, 32.59], [2.96, 11.01, 32.59], [1.83, 12.48, 32.59], [4.04, 11.63, 31.24], [1.67, 9.93, 31.09], [1.88, 12.6, 29.79], [0.54, 9.37, 29.68], [5.96, 0.6, 29.77], [1.58, 9.93, 28.26], [4.08, 11.73, 28.45], [6.08, 0.6, 27.08], [3.26, 11.08, 27.01], [1.86, 12.46, 26.91], [4.24, 11.78, 25.73]], "largest_force_eV_per_A": 0.022}, "notes_on_the_results": {"warnings": ["Alone, the slab of BaAu₂O₄ has states deep in its gap, as a face that isn't fully reconstructed does. Its bare levels, the dipole and the work may therefore be far from a real surface's, and so may the line-up where the crystals hardly bond.", "In the slab of BaTiO₃, the elements' potentials have shifted from the bulk's by amounts that differ by 0.38 eV, and their mean places its edges.", "BaTiO₃'s bare levels, and so the dipole, are those of its partly filled plane, and may be far from a real surface's. So may the line-up, where the crystals hardly bond.", "The joined cell has next to no gap in r²SCAN, so the offsets depend on how the states there are filled.", "The joined cell has rearranged, moving an atom of O in BaAu₂O₄ by 2.6 Å, and another search could end elsewhere.", "Alone, the slab of BaAu₂O₄ has rearranged, moving an atom of O by 2.4 Å. Its bare levels are that slab's, and the work is measured against it."]}, "run_times": ["structure search with the learned potential PET-MAD and D3 (252 atoms): 564 s on 16 vCPUs (Intel Xeon).", "r²SCAN+rVV10 potentials and edges of a bulk crystal in our DFT code, 2 runs (5 to 14 atoms): 7 to 8 s each on 16 vCPUs (AMD EPYC, Intel Xeon).", "HSE06 band edges of a bulk crystal in our DFT code, 2 runs (5 to 14 atoms): 6 to 18 s each on 16 vCPUs (AMD EPYC, Intel Xeon).", "r²SCAN+rVV10 relaxation of a slab in our DFT code, 4 runs (112 to 252 atoms): 248 to 7,346 s each on 16 vCPUs (Intel Xeon).", "r²SCAN+rVV10 single point of a slab in our DFT code, 3 runs (112 to 252 atoms): 102 to 1,346 s each on 16 vCPUs (Intel Xeon)."]}